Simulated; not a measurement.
{"formula": "Zn2(PO4)F", "space_group": "C2/c", "property": "elastic stiffness", "method": {"name": "r²SCAN, from the stresses under strains of about 1% with the atoms relaxed, at 0 K", "program": "dft", "known_error": "In our tests of r²SCAN on semiconductors and insulators without moments, the bulk modulus was typically 6% from the measured one (167 crystals), and the shear modulus 4%, mostly too high (57)."}, "notes": ["The constants are the independent ones, in Voigt's notation, with x along a and y in the plane of a and b.", "The first three moduli are a polycrystal's, as Hill's means of Reuss's and Voigt's bounds, and they give the sound speeds and the Debye temperature. The hydrostatic bulk modulus is a single crystal's, in the limit of zero pressure. The minimum conductivity is Cahill's estimate of what vibrations alone would carry in the same solid fully disordered, at high temperature, and isn't the crystal's.", "An elastically stable crystal can still have unstable vibrations.", "The remaining notes are on the crystal's structure and ground state.", "The gap in r²SCAN is typically 20 to 30% too narrow, by our tests."], "values": {"bulk_modulus_GPa": 134, "shear_modulus_GPa": 48.0, "young_modulus_GPa": 129, "poisson_ratio": 0.34, "elastically_stable": true, "elastic_constants_GPa": {"C11": 211, "C12": 112, "C13": 107, "C22": 183, "C23": 87.2, "C33": 214, "C44": 56.8, "C55": 43.2, "C66": 45.6, "C15": -4.0, "C25": -20.6, "C35": 0.0, "C46": -0.5}, "density_g_per_cm3": 4.63, "hydrostatic_bulk_modulus_GPa": 132, "bulk_modulus_bounds_GPa": [132, 136], "shear_modulus_bounds_GPa": [46.8, 49.3], "universal_anisotropy_index": 0.29, "bulk_over_shear_modulus": 2.78, "young_moduli_along_x_y_z_GPa": [125, 109, 152], "linear_compressibilities_along_x_y_z_per_TPa": [1.71, 3.5, 2.39], "longitudinal_sound_speed_km_per_s": 6.53, "transverse_sound_speed_km_per_s": 3.22, "mean_sound_speed_km_per_s": 3.61, "debye_temperature_K": 484, "minimum_lattice_thermal_conductivity_W_per_m_K": 1.5}, "structure": {"cell": {"a": 12.875, "b": 6.373, "c": 9.709, "beta": 118.26}, "sites": [["Zn", "8f", 0.0594, 0.2244, 0.0056], ["Zn", "8f", 0.1579, 0.394, 0.3592], ["P", "8f", 0.1742, 0.0986, 0.8066], ["O", "8f", 0.0792, 0.0437, 0.6401], ["O", "8f", 0.1321, 0.2898, 0.8649], ["O", "8f", 0.1925, 0.0834, 0.4201], ["O", "8f", 0.2094, 0.3489, 0.1946], ["F", "8f", 0.0174, 0.3892, 0.3956]], "relaxed_in": "r²SCAN", "starting_structure": "a guess, made by putting other elements into another crystal's structure, and relaxing or resizing it with learned potentials"}, "ground_state": {"method": "r²SCAN", "program": "dft", "energy_above_hull_meV_per_atom": 0, "magnetic_order": "none"}, "run_times": {"this_property": ["r²SCAN relaxation in a fixed cell for the elastic constants, 9 runs (32 atoms, 60 k-points): from 15 s (2 steps) to 42 s (6 steps) on 16 vCPUs (AMD EPYC), summing to 4.2 min."]}}